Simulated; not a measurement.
{"formula": "V3WS6", "space_group": "P6_322", "property": "altermagnetism and spin splitting", "method": {"name": "r²SCAN", "program": "dft", "known_error": "Its classing of a given order agreed with a second analysis for all 137 antiferromagnets in our tests, so it is as sure as the calculated order and structure."}, "notes": ["These values belong to the calculated collinear order, which may well not be the real one, and another order would have others.", "The values leave out spin–orbit coupling.", "The remaining notes are on the crystal's structure and ground state.", "The ground state's band edges weren't searched for again with spin–orbit coupling, so its gap with that may be too wide. The ground state's two gaps alone don't show whether spin–orbit coupling has inverted the bands.", "r²SCAN can choose the wrong magnetic order, or give one to a crystal that really has none."], "caution": "The crystal's structure or ground state is in some doubt; see the notes after the results.", "structure": {"cell": {"a": 5.583, "c": 11.985}, "sites": [["W", "2c", "1/3", "2/3", 0.25], ["V", "2a", 0, 0, 0], ["V", "4f", "1/3", "2/3", 0.5026], ["S", "12i", 0.0026, 0.3353, 0.1224]], "relaxed_in": "r²SCAN", "starting_structure": "a guess, made by putting other elements into a known structure and scaling its cell"}, "values": {"is_altermagnet": false, "largest_spin_moment_within_a_sphere_μB": 0.83, "best_other_order_less_best_altermagnet_meV_per_magnetic_atom": -12}, "ground_state": {"method": "r²SCAN", "program": "dft", "energy_above_hull_meV_per_atom": 234, "magnetic_order": "antiferromagnetic"}, "notes_on_the_results": {"notes": ["In the calculated order, spins are opposed in all of the V2–W pairs at 3.03 Å and in 2/3 of the V1–V2 pairs at 3.22 Å. An element's sites are numbered as they come in the structure. The real crystal's pattern can be another.", "It isn't an altermagnet, since a translation takes one spin's atoms to the other's, which makes the two spins' bands the same at every k-point. Of the orders that were searched, the best altermagnet lies 12 meV per W or V atom higher. That compares the best order of each sort on the structure and k-points of the search's rougher runs, and so leaves out what each gains by relaxing.", "The remaining notes are on the crystal's structure and ground state.", "In its magnetic order, a distortion strains the crystal by up to 0.2% and shifts atoms by up to 0.01 Å, which is averaged out in the structure that is given.", "Calculated moments can open a gap as narrow as this crystal's in one that is really a metal, as r²SCAN's do in TaSe₂, though a real gap may also be wider."]}}